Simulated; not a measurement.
{"material": "Pm-3m CoGa(110) on Cm AlGa₃N₄(010) [wurtzite (11-20)]", "family": "metals on semiconductors and insulators", "design": {"substrate": "AlGa3N4", "film": "CoGa", "fit": 1}, "method": "One abrupt interface between two stoichiometric slabs in vacuum, at 0 K, with the film strained to the substrate. Indices are on the axes of each space group's standard setting. Each crystal was relaxed beforehand in r²SCAN+rVV10 in VASP. The learned potential PET-MAD ranked its faces and endings, and with D3 chose the arrangement, and but for magnetic metals and some other magnets set the film's thinning and inner displacements and each slab's far face, which DFT holds as they are. r²SCAN+rVV10 in our DFT code (PAW, 480 eV, dipole correction) relaxed up to 6 Å on each side of the interface, and the same atoms of each slab alone, for up to three pairs of endings. The values are those of the pair with the highest work of separation less the cost of its two cuts, which is the potential's less what the bare slabs gain in DFT. Band edges are those of the unstrained bulk crystals in HSE06, plus any spin–orbit shift from r²SCAN in VASP, lined up by the atoms' potentials in each slab's middle, and followed to the interface along any field there.", "check_against_measurements": {"summary": "The barriers were compared with published measurements on 249 pairs, whatever face was measured and with a pair's two barriers related by its measured gap, and were 0.45 eV off for electrons and 0.53 for holes (root mean square), with the largest misses on wide gaps. Their differences between two substrates under one metal beat predicting none, though for electrons only narrowly without the gaps of over 5 eV, but those between two metals on one substrate didn't: they were 0.44 eV off against 0.38, though 70% of those measured at 0.2 eV or more had the right sign. The works were compared with those of 62 pairs, mostly from liquid drops on ceramics or glass and then raised by 28% (the median by which the solid metals' calculated surface energies exceed their liquids' measured surface tensions), and were 0.76 J/m² too high on average, most of all on nitrides, SiC and diamond, and their differences were worse than predicting none (1.04 against 0.54 J/m²). The dipole is unchecked. Where two metals' barriers were calculated to differ by 0.65 eV or more, the measured difference was typically a third of that, so a ranking of metals is the calculation's, and may not hold in real contacts. The 25 electron barriers that were calculated at 0.6 eV or less, with 1.5 eV or more for holes, were 0.5 eV too low on average. About a fifth of the library was added after this comparison: most of its magnets, ordered alloys and semimetals, every crystal of over 24 atoms, and those with Pr, Nd or a noble gas. Eleven electron barriers with those metals, seven of them Cr's, were then 0.77 eV off, or 0.43 without Cr on BN, which was 2.2 eV too low. Three more were stopped unfinished.", "properties": {"electron barrier": {"bar": "missed, with an error in a change of substrate of 0.63 eV, against a bar of 0.40 and 1.31 for predicting no change", "least_change_taken_as_resolved": "0.65 eV"}, "hole barrier": {"bar": "missed, with an error in a change of substrate of 0.80 eV, against a bar of 0.40 and 1.71 for predicting no change", "least_change_taken_as_resolved": "0.8 eV"}}, "failed": {"a barrier's change between two metals on one substrate": "an error of 0.44 eV, against a bar of 0.40 and 0.38 for predicting no change", "work of separation": "an error in a change of 1.04 J/m², against a bar of 0.45 and 0.54 for predicting no change"}}, "known_limit": "Against measurements of liquid metals on crystals with a gap, this method's works of separation did worse than predicting no change. They are those of ideal, clean faces, and can be many times the measured ones, above all on diamond, SiC and nitrides. Our DFT code often warns that a k-mesh, which is shifted off Γ, lacks the crystal's symmetry. For 107 bulk crystals with that warning, the HSE06 gaps were within 0.1 eV of VASP's. Its effect on the slabs is untested.", "warnings": ["CoGa is taken to have no magnetic order, and so has no spin here, whether or not r²SCAN would give it a moment.", "AlGa₃N₄ is a small ordered cell, which stands for a crystal whose mixed atoms are usually disordered. Its gap and band edges may differ from a random one's by a few tenths of an eV.", "Nothing tests how far the two crystals would react in time, or whether this interface could be grown. Other faces, endings or oxygen contents can give very different values."], "substrate": {"formula": "AlGa3N4", "space_group": "Cm", "lattice_lengths_A": [11.642, 3.161, 5.475], "face": "(010)", "cells_in_the_ending": 1, "outer_planes_before_relaxing": "AlGa₃N₄, AlGa₃N₄ at 1.6 Å", "on_the_relaxed_bare_face": "each element's outermost atom lies at a depth of 0.0 Å for N, 0.2 Å for Ga and 0.3 Å for Al", "hse06_gap_eV": 3.73, "r2scan_rvv10_gap_without_spin_orbit_coupling_eV": 2.87, "spin_orbit_coupling_included": true, "bare_ionisation_energy_eV": 6.68, "bare_electron_affinity_eV": 2.95}, "film": {"formula": "CoGa", "space_group": "Pm-3m", "lattice_lengths_A": [2.836, 2.836, 2.836], "face": "(110)", "cells_in_the_ending": 1, "outer_planes_before_relaxing": "CoGa, CoGa at 2.0 Å", "on_the_relaxed_bare_face": "each element's outermost atom lies at a depth of 0.0 Å for Ga and 0.3 Å for Co", "note": "The lattice lengths are the unstrained crystal's, and the bare levels the strained film's.", "bare_work_function_eV": 5.03}, "fit": "10 cells of CoGa(110) on 2 of AlGa₃N₄(010), with [001] along [001], in 112.5 Å² and 312 atoms; the film is strained by +2.5% and −3.5% in the plane and +1.1% along its normal", "values": {"electron_barrier_eV": 1.64, "hole_barrier_eV": 2.09, "work_of_separation_J_per_m2": 1.61, "shortest_distance_across_A": 2.02, "interface_dipole_eV": 0.44}, "standard_errors": {}, "definitions": {"electron_barrier_eV": "The substrate's conduction edge less the Fermi level.", "hole_barrier_eV": "The Fermi level less the substrate's valence edge.", "work_of_separation_J_per_m2": "The energy to part the interface into two relaxed slabs, with the film still strained.", "shortest_distance_across_A": "The shortest distance between an atom of the substrate and one of the film.", "interface_dipole_eV": "How far joining raises the film's levels against the substrate's, from where a common vacuum level puts them."}, "search": ["the learned potential PET-MAD, with D3's dispersion, relaxed 32 placings, and has a work of separation of 1.75 J/m² for this one", "AlGa₃N₄ ends, before relaxing and in one cell of its face, in AlGa₃N₄, AlGa₃N₄ at 1.6 Å", "CoGa ends, before relaxing and in one cell of its face, in CoGa, CoGa at 2.0 Å", "AlGa₃N₄'s indices are on its ordered cell's axes, and its (010) is the (11-20) face of its parent wurtzite"], "other_endings": [], "bonding": "shortest distance across 2.02 Å (Co–N, the film's atom first); contacts within 1.17 times their covalent radii and 0.7 Å of both atoms' shortest: Co–N 4.4 per nm² at 2.02–2.30 Å, Ga–N 1.8 per nm² at 2.11 Å, Co–Ga 5.3 per nm² at 2.37–2.60 Å, Co–Al 0.9 per nm² at 2.41 Å, Ga–Ga 7.1 per nm² at 2.55–2.82 Å, Ga–Al 2.7 per nm² at 2.56–2.78 Å", "structure": {"cell_A": [[5.475, 0.0, 0.0], [0.002, 20.548, 0.0], [0.0, 0.0, 43.2]], "symbols": "Ga Ga Ga Al N N N N Ga Ga Ga Al N N N N Ga Ga Ga Al N N N N Ga Ga Ga Al N N N N Ga Ga Ga Al N N N N Ga Ga Ga Al N N N N Ga Ga Ga Al N N N N Ga Ga Ga Al N N N N Ga Ga Ga Al N N N N Ga Ga Ga Al N N N N Ga Ga Ga Al N N N N Ga Ga Ga Al N N N N Ga Ga Ga Al N N N N Ga Ga Ga Al N N N N Ga Ga Ga Al N N N N Ga Ga Ga Al N N N N Ga Ga Ga Al N N N N Ga Ga Ga Al N N N N Ga Ga Ga Al N N N N Ga Ga Ga Al N N N N Ga Ga Ga Al N N N N Ga Ga Ga Al N N N N Ga Ga Ga Al N N N N Ga Ga Ga Al N N N N Co Ga Co Ga Co Ga Co Ga Co Ga Co Ga Co Ga Co Ga Co Ga Co Ga Co Ga Co Ga Co Ga Co Ga Co Ga Co Ga Co Ga Co Ga Co Ga Co Ga Co Ga Co Ga Co Ga Co Ga Co Ga Co Ga Co Ga Co Ga Co Ga Co Ga Co Ga Co Ga Co Ga Co Ga Co Ga Co Ga Co Ga Co Ga Co Ga Co Ga Co Ga Co Ga Co Ga Co Ga Co Ga Co Ga Co Ga Co Ga Co Ga Co Ga Co Ga Co Ga Co Ga Co Ga Co Ga Co Ga Co Ga Co Ga Co Ga Co Ga", "substrate_atoms": 192, "positions_from_the_learned_potential_A": [[2.54, 5.03, 6.99], [1.08, 2.45, 7.0], [2.56, 20.45, 6.99], [1.09, 7.61, 7.02], [2.76, 3.22, 6.84], [0.88, 0.65, 6.74], [2.71, 8.36, 6.79], [0.9, 5.85, 6.78], [5.45, 10.28, 8.31], [3.67, 7.72, 8.32], [5.46, 5.15, 8.31], [3.66, 2.59, 8.34], [0.04, 8.32, 8.37], [3.65, 5.78, 8.35], [5.44, 3.2, 8.36], [3.65, 0.69, 8.35], [2.73, 5.14, 9.96], [0.92, 2.58, 9.96], [2.74, 0.01, 9.96], [0.92, 7.72, 9.96], [2.78, 3.17, 9.94], [0.9, 0.63, 9.93], [2.71, 8.34, 9.94], [0.91, 5.81, 9.93], [5.48, 10.27, 11.52], [3.65, 7.72, 11.52], [0.01, 5.16, 11.52], [3.65, 2.59, 11.52], [0.04, 8.31, 11.52], [3.65, 5.77, 11.52], [5.44, 3.21, 11.52], [3.66, 0.69, 11.52], [2.74, 5.14, 13.1], [0.91, 2.58, 13.1], [2.75, 0.02, 13.1], [0.92, 7.72, 13.1], [2.78, 3.17, 13.1], [0.91, 0.64, 13.1], [2.7, 8.34, 13.1], [0.92, 5.83, 13.1], [5.48, 10.27, 14.68], [3.65, 7.72, 14.68], [0.01, 5.16, 14.68], [3.65, 2.59, 14.68], [0.04, 8.31, 14.68], [3.65, 5.77, 14.68], [5.44, 3.21, 14.68], [3.66, 0.69, 14.68], [2.74, 5.14, 16.26], [0.91, 2.58, 16.26], [2.75, 0.02, 16.26], [0.92, 7.72, 16.26], [2.78, 3.17, 16.26], [0.91, 0.64, 16.26], [2.7, 8.34, 16.26], [0.92, 5.83, 16.26], [5.48, 10.27, 17.84], [3.65, 7.72, 17.84], [0.01, 5.16, 17.84], [3.65, 2.59, 17.84], [0.04, 8.31, 17.84], [3.65, 5.77, 17.84], [5.44, 3.21, 17.84], [3.66, 0.69, 17.84], [2.73, 5.15, 19.43], [0.9, 2.59, 19.41], [2.74, 0.02, 19.4], [0.92, 7.72, 19.42], [2.75, 3.19, 19.39], [0.91, 0.64, 19.42], [2.71, 8.34, 19.43], [0.91, 5.83, 19.44], [0.04, 10.28, 20.97], [3.66, 7.71, 20.99], [5.46, 5.15, 21.0], [3.61, 2.59, 20.95], [0.05, 8.32, 21.01], [3.62, 5.77, 21.04], [5.39, 3.2, 20.97], [3.64, 0.69, 20.99], [2.69, 5.14, 22.64], [0.83, 2.56, 22.55], [2.72, 20.55, 22.55], [0.93, 7.7, 22.59], [2.65, 3.18, 22.49], [0.9, 0.62, 22.56], [2.7, 8.35, 22.57], [0.88, 5.82, 22.6], [0.08, 10.21, 23.95], [3.63, 7.77, 24.13], [5.41, 5.12, 24.14], [3.58, 2.47, 23.9], [0.03, 8.32, 24.11], [3.57, 5.77, 24.25], [5.25, 3.21, 24.01], [3.67, 0.65, 24.06], [2.54, 15.3, 6.99], [1.08, 12.72, 7.0], [2.56, 10.17, 6.99], [1.09, 17.89, 7.02], [2.76, 13.49, 6.84], [0.88, 10.92, 6.74], [2.71, 18.64, 6.79], [0.9, 16.13, 6.78], [5.45, 0.0, 8.31], [3.67, 17.99, 8.32], [5.46, 15.43, 8.31], [3.67, 12.86, 8.34], [0.04, 18.6, 8.37], [3.65, 16.06, 8.35], [5.44, 13.48, 8.36], [3.65, 10.96, 8.35], [2.73, 15.41, 9.96], [0.92, 12.86, 9.96], [2.74, 10.29, 9.96], [0.92, 17.99, 9.96], [2.78, 13.45, 9.94], [0.9, 10.91, 9.93], [2.71, 18.61, 9.94], [0.91, 16.09, 9.93], [5.48, 20.55, 11.52], [3.65, 17.99, 11.52], [0.01, 15.43, 11.52], [3.65, 12.86, 11.52], [0.04, 18.59, 11.52], [3.65, 16.05, 11.52], [5.44, 13.48, 11.52], [3.66, 10.96, 11.52], [2.74, 15.41, 13.1], [0.92, 12.86, 13.1], [2.75, 10.29, 13.1], [0.92, 18.0, 13.1], [2.78, 13.45, 13.1], [0.91, 10.91, 13.1], [2.7, 18.62, 13.1], [0.92, 16.1, 13.1], [5.48, 20.55, 14.68], [3.65, 17.99, 14.68], [0.01, 15.43, 14.68], [3.65, 12.86, 14.68], [0.04, 18.59, 14.68], [3.65, 16.05, 14.68], [5.44, 13.48, 14.68], [3.66, 10.96, 14.68], [2.74, 15.41, 16.26], [0.92, 12.86, 16.26], [2.75, 10.29, 16.26], [0.92, 18.0, 16.26], [2.78, 13.45, 16.26], [0.91, 10.91, 16.26], [2.7, 18.62, 16.26], [0.92, 16.1, 16.26], [5.48, 20.55, 17.84], [3.65, 17.99, 17.84], [0.01, 15.43, 17.84], [3.65, 12.86, 17.84], [0.04, 18.59, 17.84], [3.65, 16.05, 17.84], [5.44, 13.48, 17.84], [3.66, 10.96, 17.84], [2.75, 15.41, 19.43], [0.93, 12.86, 19.42], [2.77, 10.29, 19.42], [0.92, 18.0, 19.41], [2.79, 13.46, 19.43], [0.94, 10.92, 19.4], [2.7, 18.62, 19.41], [0.93, 16.1, 19.41], [5.45, 20.55, 20.98], [3.67, 17.98, 20.95], [0.02, 15.42, 20.97], [3.69, 12.87, 20.99], [0.04, 18.59, 20.99], [3.67, 16.05, 21.02], [0.0, 13.48, 21.02], [3.71, 10.97, 20.98], [2.75, 15.43, 22.63], [0.98, 12.9, 22.62], [2.83, 10.3, 22.57], [0.93, 18.0, 22.56], [2.82, 13.5, 22.58], [1.03, 10.96, 22.52], [2.7, 18.62, 22.52], [0.96, 16.13, 22.52], [0.04, 0.03, 24.16], [3.7, 18.01, 24.0], [0.05, 15.55, 24.07], [3.77, 12.9, 24.09], [0.06, 18.54, 24.15], [3.64, 16.1, 24.24], [0.03, 13.6, 24.14], [3.84, 11.03, 24.02], [3.21, 6.92, 36.19], [4.58, 8.97, 36.46], [3.21, 8.97, 34.25], [4.58, 6.91, 34.28], [3.21, 6.91, 32.25], [4.58, 8.97, 32.27], [3.19, 8.99, 30.25], [4.59, 6.92, 30.27], [3.2, 6.92, 28.33], [4.57, 8.97, 28.21], [3.16, 8.85, 26.31], [4.64, 6.88, 26.39], [3.21, 2.81, 36.19], [4.58, 4.86, 36.46], [3.21, 4.86, 34.25], [4.58, 2.8, 34.28], [3.21, 2.8, 32.25], [4.58, 4.86, 32.27], [3.24, 4.85, 30.27], [4.62, 2.8, 30.24], [3.3, 2.8, 28.21], [4.6, 4.85, 28.24], [3.29, 4.84, 26.11], [4.89, 2.85, 26.05], [3.21, 19.24, 36.19], [4.58, 0.75, 36.46], [3.21, 0.75, 34.25], [4.58, 19.24, 34.28], [3.21, 19.24, 32.25], [4.58, 0.75, 32.27], [3.24, 0.74, 30.25], [4.59, 19.24, 30.24], [3.21, 19.2, 28.25], [4.61, 0.75, 28.21], [3.34, 0.84, 26.03], [4.64, 19.24, 26.29], [3.21, 15.13, 36.19], [4.58, 17.19, 36.46], [3.21, 17.19, 34.25], [4.58, 15.13, 34.28], [3.21, 15.13, 32.25], [4.58, 17.19, 32.27], [3.2, 17.19, 30.24], [4.56, 15.14, 30.25], [3.14, 15.15, 28.31], [4.58, 17.19, 28.17], [3.19, 17.2, 26.15], [4.41, 15.08, 26.31], [3.21, 11.03, 36.19], [4.58, 13.08, 36.46], [3.21, 13.08, 34.25], [4.58, 11.02, 34.28], [3.21, 11.02, 32.25], [4.58, 13.08, 32.27], [3.18, 13.08, 30.25], [4.55, 11.03, 30.23], [3.14, 11.01, 28.22], [4.54, 13.07, 28.23], [3.07, 13.1, 26.41], [4.33, 11.03, 26.07], [0.47, 6.92, 36.19], [1.84, 8.97, 36.46], [0.47, 8.97, 34.25], [1.84, 6.91, 34.28], [0.47, 6.91, 32.25], [1.84, 8.97, 32.27], [0.46, 8.99, 30.25], [1.85, 6.92, 30.29], [0.52, 6.92, 28.35], [1.78, 8.98, 28.2], [0.41, 9.01, 26.06], [1.84, 6.9, 26.12], [0.47, 2.81, 36.19], [1.84, 4.86, 36.46], [0.47, 4.86, 34.25], [1.84, 2.8, 34.28], [0.47, 2.8, 32.25], [1.84, 4.86, 32.27], [0.5, 4.85, 30.26], [1.88, 2.8, 30.23], [0.55, 2.81, 28.24], [1.95, 4.85, 28.27], [0.59, 4.95, 26.42], [1.95, 2.83, 26.14], [0.47, 19.24, 36.19], [1.84, 0.75, 36.46], [0.47, 0.75, 34.25], [1.84, 19.24, 34.28], [0.48, 19.24, 32.25], [1.84, 0.75, 32.27], [0.5, 0.75, 30.25], [1.86, 19.24, 30.26], [0.52, 19.24, 28.27], [1.95, 0.76, 28.22], [0.58, 0.71, 26.37], [1.89, 19.27, 26.08], [0.47, 15.13, 36.19], [1.84, 17.19, 36.46], [0.47, 17.19, 34.25], [1.84, 15.13, 34.28], [0.47, 15.13, 32.25], [1.84, 17.19, 32.27], [0.47, 17.19, 30.23], [1.81, 15.14, 30.27], [0.44, 15.17, 28.26], [1.81, 17.19, 28.15], [0.45, 17.13, 26.05], [1.8, 15.09, 26.12], [0.47, 11.03, 36.19], [1.84, 13.08, 36.46], [0.47, 13.08, 34.25], [1.84, 11.02, 34.28], [0.47, 11.02, 32.25], [1.84, 13.08, 32.27], [0.43, 13.08, 30.26], [1.81, 11.03, 30.23], [0.4, 11.01, 28.2], [1.72, 13.07, 28.26], [0.33, 13.07, 26.09], [1.73, 11.06, 26.09]], "relaxed_positions_A": [[2.54, 5.03, 6.99], [1.08, 2.45, 7.0], [2.56, 20.45, 6.99], [1.09, 7.61, 7.02], [2.76, 3.22, 6.84], [0.88, 0.65, 6.74], [2.71, 8.36, 6.79], [0.9, 5.85, 6.78], [5.45, 10.28, 8.31], [3.67, 7.72, 8.32], [5.46, 5.15, 8.31], [3.66, 2.59, 8.34], [0.04, 8.32, 8.37], [3.65, 5.78, 8.35], [5.44, 3.2, 8.36], [3.65, 0.69, 8.35], [2.73, 5.14, 9.96], [0.92, 2.58, 9.96], [2.74, 0.01, 9.96], [0.92, 7.72, 9.96], [2.78, 3.17, 9.94], [0.9, 0.63, 9.93], [2.71, 8.34, 9.94], [0.91, 5.81, 9.93], [5.48, 10.27, 11.52], [3.65, 7.72, 11.52], [0.01, 5.16, 11.52], [3.65, 2.59, 11.52], [0.04, 8.31, 11.52], [3.65, 5.77, 11.52], [5.44, 3.21, 11.52], [3.66, 0.69, 11.52], [2.74, 5.14, 13.1], [0.91, 2.58, 13.1], [2.75, 0.02, 13.1], [0.92, 7.72, 13.1], [2.78, 3.17, 13.1], [0.91, 0.64, 13.1], [2.7, 8.34, 13.1], [0.92, 5.83, 13.1], [5.48, 10.27, 14.68], [3.65, 7.72, 14.68], [0.01, 5.16, 14.68], [3.65, 2.59, 14.68], [0.04, 8.31, 14.68], [3.65, 5.77, 14.68], [5.44, 3.21, 14.68], [3.66, 0.69, 14.68], [2.74, 5.14, 16.26], [0.91, 2.58, 16.26], [2.75, 0.02, 16.26], [0.92, 7.72, 16.26], [2.78, 3.17, 16.26], [0.91, 0.64, 16.26], [2.7, 8.34, 16.26], [0.92, 5.83, 16.26], [5.48, 10.27, 17.84], [3.65, 7.72, 17.84], [0.01, 5.16, 17.84], [3.65, 2.59, 17.84], [0.04, 8.31, 17.84], [3.65, 5.77, 17.84], [5.44, 3.21, 17.84], [3.66, 0.69, 17.84], [2.73, 5.15, 19.43], [0.89, 2.58, 19.41], [2.73, 0.02, 19.41], [0.92, 7.72, 19.42], [2.74, 3.19, 19.39], [0.9, 0.64, 19.42], [2.71, 8.34, 19.43], [0.91, 5.82, 19.44], [0.05, 10.28, 20.97], [3.67, 7.71, 21.01], [5.46, 5.15, 21.01], [3.6, 2.59, 20.95], [0.05, 8.32, 21.01], [3.63, 5.77, 21.04], [5.38, 3.21, 20.96], [3.63, 0.69, 20.99], [2.7, 5.15, 22.65], [0.81, 2.56, 22.54], [2.71, 20.56, 22.56], [0.93, 7.7, 22.6], [2.63, 3.19, 22.48], [0.9, 0.63, 22.55], [2.7, 8.36, 22.57], [0.89, 5.82, 22.61], [0.12, 10.21, 23.95], [3.62, 7.79, 24.17], [5.42, 5.12, 24.17], [3.54, 2.49, 23.9], [0.02, 8.34, 24.09], [3.59, 5.78, 24.25], [5.22, 3.21, 23.99], [3.66, 0.67, 24.06], [2.54, 15.3, 6.99], [1.08, 12.72, 7.0], [2.56, 10.17, 6.99], [1.09, 17.89, 7.02], [2.76, 13.49, 6.84], [0.88, 10.92, 6.74], [2.71, 18.64, 6.79], [0.9, 16.13, 6.78], [5.45, 0.0, 8.31], [3.67, 17.99, 8.32], [5.46, 15.43, 8.31], [3.67, 12.86, 8.34], [0.04, 18.6, 8.37], [3.65, 16.06, 8.35], [5.44, 13.48, 8.36], [3.65, 10.96, 8.35], [2.73, 15.41, 9.96], [0.92, 12.86, 9.96], [2.74, 10.29, 9.96], [0.92, 17.99, 9.96], [2.78, 13.45, 9.94], [0.9, 10.91, 9.93], [2.71, 18.61, 9.94], [0.91, 16.09, 9.93], [5.48, 20.55, 11.52], [3.65, 17.99, 11.52], [0.01, 15.43, 11.52], [3.65, 12.86, 11.52], [0.04, 18.59, 11.52], [3.65, 16.05, 11.52], [5.44, 13.48, 11.52], [3.66, 10.96, 11.52], [2.74, 15.41, 13.1], [0.92, 12.86, 13.1], [2.75, 10.29, 13.1], [0.92, 18.0, 13.1], [2.78, 13.45, 13.1], [0.91, 10.91, 13.1], [2.7, 18.62, 13.1], [0.92, 16.1, 13.1], [5.48, 20.55, 14.68], [3.65, 17.99, 14.68], [0.01, 15.43, 14.68], [3.65, 12.86, 14.68], [0.04, 18.59, 14.68], [3.65, 16.05, 14.68], [5.44, 13.48, 14.68], [3.66, 10.96, 14.68], [2.74, 15.41, 16.26], [0.92, 12.86, 16.26], [2.75, 10.29, 16.26], [0.92, 18.0, 16.26], [2.78, 13.45, 16.26], [0.91, 10.91, 16.26], [2.7, 18.62, 16.26], [0.92, 16.1, 16.26], [5.48, 20.55, 17.84], [3.65, 17.99, 17.84], [0.01, 15.43, 17.84], [3.65, 12.86, 17.84], [0.04, 18.59, 17.84], [3.65, 16.05, 17.84], [5.44, 13.48, 17.84], [3.66, 10.96, 17.84], [2.75, 15.41, 19.43], [0.93, 12.86, 19.42], [2.77, 10.29, 19.42], [0.92, 18.0, 19.42], [2.8, 13.45, 19.43], [0.95, 10.92, 19.4], [2.7, 18.62, 19.41], [0.93, 16.1, 19.42], [5.44, 20.55, 20.98], [3.66, 17.99, 20.97], [0.02, 15.43, 20.99], [3.7, 12.87, 21.0], [0.03, 18.59, 20.99], [3.67, 16.05, 21.02], [0.01, 13.49, 21.01], [3.72, 10.97, 20.97], [2.76, 15.43, 22.63], [0.99, 12.9, 22.62], [2.85, 10.3, 22.58], [0.91, 18.02, 22.57], [2.83, 13.5, 22.58], [1.06, 10.96, 22.51], [2.68, 18.63, 22.53], [0.96, 16.14, 22.53], [0.03, 0.08, 24.17], [3.67, 18.01, 24.02], [0.07, 15.54, 24.09], [3.77, 12.91, 24.12], [0.02, 18.59, 24.14], [3.66, 16.1, 24.23], [0.03, 13.6, 24.13], [3.89, 11.05, 24.0], [3.2, 6.91, 36.23], [4.57, 8.96, 36.5], [3.2, 8.96, 34.29], [4.57, 6.9, 34.32], [3.2, 6.9, 32.29], [4.57, 8.96, 32.31], [3.18, 8.97, 30.28], [4.58, 6.91, 30.3], [3.19, 6.9, 28.35], [4.56, 8.96, 28.23], [3.14, 8.84, 26.36], [4.62, 6.87, 26.41], [3.2, 2.8, 36.23], [4.57, 4.85, 36.5], [3.2, 4.85, 34.29], [4.57, 2.79, 34.32], [3.2, 2.8, 32.29], [4.57, 4.85, 32.31], [3.23, 4.83, 30.3], [4.61, 2.79, 30.27], [3.29, 2.79, 28.24], [4.59, 4.84, 28.27], [3.29, 4.84, 26.12], [4.89, 2.85, 26.04], [3.2, 19.24, 36.23], [4.57, 0.74, 36.5], [3.2, 0.74, 34.29], [4.57, 19.23, 34.32], [3.21, 19.23, 32.29], [4.57, 0.74, 32.31], [3.24, 0.74, 30.27], [4.59, 19.23, 30.27], [3.22, 19.21, 28.27], [4.61, 0.74, 28.22], [3.34, 0.83, 26.05], [4.65, 19.23, 26.28], [3.2, 15.13, 36.23], [4.57, 17.18, 36.5], [3.2, 17.18, 34.29], [4.57, 15.12, 34.32], [3.2, 15.12, 32.29], [4.57, 17.18, 32.31], [3.2, 17.19, 30.27], [4.55, 15.13, 30.29], [3.14, 15.14, 28.34], [4.57, 17.17, 28.21], [3.19, 17.2, 26.2], [4.4, 15.07, 26.33], [3.2, 11.02, 36.23], [4.57, 13.07, 36.5], [3.2, 13.07, 34.29], [4.57, 11.01, 34.32], [3.2, 11.01, 32.29], [4.57, 13.07, 32.31], [3.17, 13.07, 30.28], [4.54, 11.01, 30.26], [3.13, 10.99, 28.24], [4.53, 13.05, 28.24], [3.07, 13.09, 26.42], [4.31, 11.0, 26.06], [0.47, 6.91, 36.23], [1.83, 8.96, 36.5], [0.47, 8.96, 34.29], [1.83, 6.9, 34.32], [0.47, 6.9, 32.29], [1.83, 8.96, 32.31], [0.45, 8.98, 30.28], [1.84, 6.91, 30.33], [0.5, 6.92, 28.37], [1.76, 8.97, 28.23], [0.39, 8.99, 26.08], [1.83, 6.89, 26.15], [0.46, 2.8, 36.23], [1.83, 4.85, 36.5], [0.46, 4.85, 34.29], [1.83, 2.79, 34.32], [0.47, 2.8, 32.29], [1.83, 4.85, 32.31], [0.49, 4.84, 30.29], [1.87, 2.79, 30.27], [0.54, 2.8, 28.26], [1.94, 4.84, 28.29], [0.57, 4.94, 26.45], [1.95, 2.83, 26.16], [0.47, 19.24, 36.23], [1.83, 0.74, 36.5], [0.46, 0.74, 34.29], [1.84, 19.23, 34.32], [0.47, 19.23, 32.29], [1.83, 0.74, 32.31], [0.5, 0.74, 30.27], [1.85, 19.23, 30.28], [0.51, 19.21, 28.29], [1.94, 0.74, 28.24], [0.57, 0.71, 26.39], [1.9, 19.27, 26.12], [0.47, 15.13, 36.23], [1.83, 17.18, 36.5], [0.47, 17.18, 34.29], [1.83, 15.12, 34.32], [0.47, 15.12, 32.29], [1.84, 17.18, 32.31], [0.46, 17.18, 30.26], [1.81, 15.13, 30.3], [0.43, 15.14, 28.28], [1.82, 17.17, 28.19], [0.45, 17.09, 26.14], [1.79, 15.07, 26.16], [0.47, 11.02, 36.23], [1.83, 13.07, 36.5], [0.47, 13.07, 34.29], [1.83, 11.01, 34.32], [0.47, 11.01, 32.29], [1.83, 13.07, 32.31], [0.42, 13.06, 30.28], [1.8, 11.01, 30.26], [0.39, 11.01, 28.22], [1.72, 13.06, 28.27], [0.33, 13.04, 26.1], [1.72, 11.03, 26.12]], "largest_force_eV_per_A": 0.067}, "run_times": ["structure search with the learned potential PET-MAD and D3 (312 atoms): 795 s on 16 vCPUs (AMD EPYC).", "r²SCAN+rVV10 potentials and edges of a bulk crystal in our DFT code (8 atoms): 8 s on 16 vCPUs (Intel Xeon).", "HSE06 band edges of a bulk crystal in our DFT code (8 atoms): 14 s on 16 vCPUs (Intel Xeon).", "r²SCAN+rVV10 relaxation of a slab in our DFT code (312 atoms): 937 s on 60 vCPUs (AMD EPYC).", "r²SCAN+rVV10 single point of a slab in our DFT code (312 atoms): 487 s on 60 vCPUs (AMD EPYC).", "r²SCAN+rVV10 relaxation of a slab in our DFT code, 2 runs (120 to 192 atoms): 214 to 262 s each on 16 vCPUs (AMD EPYC).", "r²SCAN+rVV10 single point of a slab in our DFT code, 2 runs (120 to 192 atoms): 204 to 224 s each on 16 vCPUs (AMD EPYC)."]}